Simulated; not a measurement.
{"formula": "Hf3Mn3Ge2Si", "space_group": "P-62m", "property": "Bader charges", "method": {"name": "r²SCAN, with Bader's analysis of the density", "program": "our DFT code", "known_error": "In our tests on over 100 crystals, our DFT code's and VASP's mean charges of an element differed by 0.01 e in the median, and by about 0.3 e at most, in perchlorates, where our DFT code's match a calculation with all the electrons."}, "notes": ["A Bader charge is not an oxidation state: in a salt it's usually smaller, and in an alloy it also counts how the atoms share the space.", "Our own script averages the atoms' charges, and gives any maximum of the density on a bond between two like atoms of a non-metal or metalloid to those atoms.", "Electrons between the atoms, as in an electride, count as an atom's unless the density has a maximum there.", "The values leave out spin–orbit coupling.", "The remaining notes are on the crystal's structure and ground state.", "r²SCAN can give a metal moments that are too large, or that the real one lacks, and can choose the wrong order.", "r²SCAN's large moments on Mn made several metals' volumes over 5% too large in our tests."], "structure": {"cell": {"a": 6.687, "c": 3.762}, "sites": [["Hf", "3f", 0.41, 0, 0], ["Mn", "3g", 0.7613, 0, 0.5], ["Ge", "2d", "1/3", "2/3", 0.5], ["Si", "1a", 0, 0, 0]], "relaxed_in": "r²SCAN", "starting_structure": "a guess, made by putting other elements into another crystal's structure, and relaxing or resizing it with learned potentials"}, "values": {"mean_charges_e": {"Hf": 1.45, "Mn": 0.12, "Ge": -1.69, "Si": -1.31}, "mean_basin_volumes_Å3": {"Hf": 14.6, "Mn": 13.7, "Ge": 21.4, "Si": 18.1}}, "ground_state": {"method": "r²SCAN", "program": "our DFT code", "energy_above_hull_meV_per_atom": 0, "magnetic_order": "ferromagnetic"}, "run_times": {"this_property": ["Our DFT code, r²SCAN single point with Bader charges (9 atoms, 832 k-points, spin-polarised): 2.3 min on 4 vCPUs (AMD EPYC)."]}}